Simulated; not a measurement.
{"series": "Adsorption of AlCl3 on β-Ga₂O₃(010)", "what_changes": "how the surface is ended", "about": "These values are gathered from the members' own records, and the series may have further members that aren't given here. A pair of members is compared in the methods that have both. The methods disagree on it if two put it in opposite orders, each by more than any stated margin, and it's otherwise too close to tell if one is within that margin. Signs are counted likewise. A percentage is null where the mean size is within the margin. Agreement between methods doesn't show that they're right.", "quantities": [{"quantity": "adsorption energy, in eV", "methods_and_checks": ["Plane-wave PAW DFT, with one adsorbate in a periodic slab's cell. A learned potential proposed the poses, r²SCAN+rVV10 relaxed the best, and the other functionals took its lowest structure, which they relaxed again on metals and left as it was elsewhere, so another form may be lower in them. Each value is for the lowest structure found in which the adsorbate stays whole, counted from the clean slab and the free adsorbate, and is negative for binding. A member that reacted in every start, or in effect in its lowest structure, is missing. Reactions weren't searched for and no barrier was calculated, so a member with no remark on a lower product may be only metastable too. Members can also differ in their cell, as each one's coverage shows, and unlike surfaces in their slab's thickness and in how fully they're ended."], "members": [{"member": "bare β-Ga₂O₃(010)", "note": "0.7 per nm²; Al bonded to the surface's O at 1.82 Å; counted from a metastable form of the clean slab; counted from the monomer, though its vapour can be largely dimers; the search also met a lower product of a reaction, at -4.70 eV in r²SCAN+rVV10; its class is unchecked against measurements", "r²SCAN+rVV10": -3.64, "rev-vdW-DF2": -3.2, "RPBE-D3": -2.76, "HSE06-D3": -3.73, "ωB97M-V": -3.7}, {"member": "fluorinated β-Ga₂O₃(010), with 2.9 terminal F and 8.7 bridging F per nm²", "note": "0.7 per nm²; Al bonded to the surface's F at 1.74 Å; counted from a metastable form of the clean slab; counted from the monomer, though its vapour can be largely dimers; its class is unchecked against measurements", "r²SCAN+rVV10": -2.55, "rev-vdW-DF2": -2.16, "RPBE-D3": -1.82, "HSE06-D3": -2.47, "ωB97M-V": -2.47}, {"member": "hydroxylated β-Ga₂O₃(010), with 5.8 terminal OH and 5.8 bridging OH per nm²", "note": "0.7 per nm²; Al bonded to the surface's O at 1.88 Å, hydrogen-bonded; counted from a metastable form of the clean slab; counted from the monomer, though its vapour can be largely dimers; the search also met a lower product of a reaction, at -3.16 eV in r²SCAN+rVV10; its class is unchecked against measurements", "r²SCAN+rVV10": -2.66, "rev-vdW-DF2": -2.28, "RPBE-D3": -1.93, "HSE06-D3": -2.63, "ωB97M-V": -2.6}], "agreement": {"margin": 0.05, "all methods": {"on_each_member's_sign": {"agree": 3, "disagree": 0}, "on_each_pair's_order": {"agree": 3, "disagree": 0}}, "rev-vdW-DF2 against r²SCAN+rVV10": {"on_each_member's_sign": {"agree": 3, "disagree": 0}, "on_each_pair's_order": {"agree": 3, "disagree": 0}, "mean_difference": 0.403, "mean_absolute_difference_as_percent_of_the_mean_size": 13.7, "mean_absolute_difference_in_changes_between_members_as_percent_of_their_mean_size": 5.5}, "RPBE-D3 against r²SCAN+rVV10": {"on_each_member's_sign": {"agree": 3, "disagree": 0}, "on_each_pair's_order": {"agree": 3, "disagree": 0}, "mean_difference": 0.78, "mean_absolute_difference_as_percent_of_the_mean_size": 26.4, "mean_absolute_difference_in_changes_between_members_as_percent_of_their_mean_size": 13.8}, "HSE06-D3 against r²SCAN+rVV10": {"on_each_member's_sign": {"agree": 3, "disagree": 0}, "on_each_pair's_order": {"agree": 3, "disagree": 0}, "mean_difference": 0.00667, "mean_absolute_difference_as_percent_of_the_mean_size": 2.3, "mean_absolute_difference_in_changes_between_members_as_percent_of_their_mean_size": 15.6}, "ωB97M-V against r²SCAN+rVV10": {"on_each_member's_sign": {"agree": 3, "disagree": 0}, "on_each_pair's_order": {"agree": 3, "disagree": 0}, "mean_difference": 0.0267, "mean_absolute_difference_as_percent_of_the_mean_size": 2.3, "mean_absolute_difference_in_changes_between_members_as_percent_of_their_mean_size": 12.8}}}]}